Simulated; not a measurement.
{"series": "added HF (1/4 for each (1×1) cell), on bare (001) faces of the class: oxide", "what_changes": "the material, and with it the slab's cell and thickness", "about": "These values are gathered from the members' own records, and the series may have further members that aren't given here. A pair of members is compared in the methods that have both. The methods disagree on it if two put it in opposite orders, each by more than any stated margin, and it's otherwise too close to tell if one is within that margin. Signs are counted likewise. A percentage is null where the mean size is within the margin. Agreement between methods doesn't show that they're right.", "quantities": [{"quantity": "the mean energy of HF(g) → HF(surface, split or whole), in eV", "methods_and_checks": ["r²SCAN+rVV10, on the lowest structures that a search on learned potentials and DFT's relaxations found. A mean or a change counts from the starting surface. RPBE, rev-vdW-DF2 and HSE06 are single points on the r²SCAN+rVV10 structures and lattice, and of those only rev-vdW-DF2 has dispersion. The cell keeps the untreated lattice, so a modified layer can be strained. Energies have no zero-point, thermal or spin–orbit terms, and none is a barrier. These values haven't been checked against measurements. The starting surface is a rearranged form, which a search with nothing added found below the surface as it was first made."], "members": [{"member": "a rearranged form of bare monoclinic HfO₂(001), at 0.9 per nm²", "note": "The added atoms lie on the surface, and break none of its back bonds. Still whole: 0 of the 1 HF.", "r²SCAN+rVV10": -2.89, "RPBE": -2.23, "rev-vdW-DF2": -2.65, "HSE06": -2.62}, {"member": "a rearranged form of bare monoclinic ZrO₂(001), at 0.9 per nm²", "note": "The added atoms lie on the surface, and break none of its back bonds. Still whole: 0 of the 1 HF.", "r²SCAN+rVV10": -2.75, "RPBE": -2.01, "rev-vdW-DF2": -2.49, "HSE06": -2.37}], "agreement": {"margin": 0.03, "all methods": {"on_each_member's_sign": {"agree": 2, "disagree": 0}, "on_each_pair's_order": {"agree": 1, "disagree": 0}}, "RPBE against r²SCAN+rVV10": {"on_each_member's_sign": {"agree": 2, "disagree": 0}, "on_each_pair's_order": {"agree": 1, "disagree": 0}, "mean_difference": 0.7, "mean_absolute_difference_as_percent_of_the_mean_size": 24.8, "mean_absolute_difference_in_changes_between_members_as_percent_of_their_mean_size": 57.1}, "rev-vdW-DF2 against r²SCAN+rVV10": {"on_each_member's_sign": {"agree": 2, "disagree": 0}, "on_each_pair's_order": {"agree": 1, "disagree": 0}, "mean_difference": 0.25, "mean_absolute_difference_as_percent_of_the_mean_size": 8.9, "mean_absolute_difference_in_changes_between_members_as_percent_of_their_mean_size": 14.3}, "HSE06 against r²SCAN+rVV10": {"on_each_member's_sign": {"agree": 2, "disagree": 0}, "on_each_pair's_order": {"agree": 1, "disagree": 0}, "mean_difference": 0.325, "mean_absolute_difference_as_percent_of_the_mean_size": 11.5, "mean_absolute_difference_in_changes_between_members_as_percent_of_their_mean_size": 78.6}}}, {"quantity": "the rise of the vacuum level over the slab's inside, in eV", "methods_and_checks": ["r²SCAN+rVV10, on the lowest structures that a search on learned potentials and DFT's relaxations found. A mean or a change counts from the starting surface. RPBE, rev-vdW-DF2 and HSE06 are single points on the r²SCAN+rVV10 structures and lattice, and of those only rev-vdW-DF2 has dispersion. The cell keeps the untreated lattice, so a modified layer can be strained. Energies have no zero-point, thermal or spin–orbit terms, and none is a barrier. These values haven't been checked against measurements. The starting surface is a rearranged form, which a search with nothing added found below the surface as it was first made."], "members": [{"member": "a rearranged form of bare monoclinic HfO₂(001), at 0.9 per nm²", "r²SCAN+rVV10": 0.02, "RPBE": 0.03, "rev-vdW-DF2": 0.01, "HSE06": 0.03}, {"member": "a rearranged form of bare monoclinic ZrO₂(001), at 0.9 per nm²", "r²SCAN+rVV10": -0.4, "RPBE": -0.38, "rev-vdW-DF2": -0.39, "HSE06": -0.41}], "agreement": {"margin": 0.03, "all methods": {"on_each_member's_sign": {"agree": 1, "disagree": 0, "too_close_to_tell": 1}, "on_each_pair's_order": {"agree": 1, "disagree": 0}}, "RPBE against r²SCAN+rVV10": {"on_each_member's_sign": {"agree": 1, "disagree": 0, "too_close_to_tell": 1}, "on_each_pair's_order": {"agree": 1, "disagree": 0}, "mean_difference": 0.015, "mean_absolute_difference_as_percent_of_the_mean_size": 7.1, "mean_absolute_difference_in_changes_between_members_as_percent_of_their_mean_size": 2.4}, "rev-vdW-DF2 against r²SCAN+rVV10": {"on_each_member's_sign": {"agree": 1, "disagree": 0, "too_close_to_tell": 1}, "on_each_pair's_order": {"agree": 1, "disagree": 0}, "mean_difference": 0.0, "mean_absolute_difference_as_percent_of_the_mean_size": 4.8, "mean_absolute_difference_in_changes_between_members_as_percent_of_their_mean_size": 4.8}, "HSE06 against r²SCAN+rVV10": {"on_each_member's_sign": {"agree": 1, "disagree": 0, "too_close_to_tell": 1}, "on_each_pair's_order": {"agree": 1, "disagree": 0}, "mean_difference": 0.0, "mean_absolute_difference_as_percent_of_the_mean_size": 4.8, "mean_absolute_difference_in_changes_between_members_as_percent_of_their_mean_size": 4.8}}}]}